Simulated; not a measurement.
{"formula": "La12Ni6P", "space_group": "Im-3", "property": "orbital make-up of the electronic states", "method": {"name": "r²SCAN, with Löwdin's projections of the states", "program": "our DFT code", "known_error": "In our tests on 61 crystals, our DFT code and VASP agreed within 0.05 eV on a centre and 1 point on a share nine times in ten, but another choice of orbitals often changes a share by 10 to 60% of itself, and typically moves a centre by 0.1 eV, or by 0.3 for an early metal's d and 0.7 for a metal's p."}, "notes": ["Our DFT code projects the states on free atoms' orbitals, made orthogonal by Löwdin's method, and our own script averages over energy, so counts and shares are approximate.", "A shell's centre is the mean energy of the middle 80% of its filled states, over all its element's atoms, and its marks are the means around their 10% and 90% points. Its count includes its share of the bonds, so a formally empty shell has one too.", "Energies are from the Fermi level, and states are counted down to −12 eV, or −17 for La 5d and P 3p. A shell may have gaps between its marks, so its centre is a mean and needn't be a level. Weight in a distant band can pull a mark far out, and the centre too.", "Densities of states are of both spins, and are converged to about 5%, except beside narrow peaks and in dips. Those at the Fermi level are averaged over about 0.1 eV, so beside a steep edge they take in its tail.", "The rest of the states lies in shells that aren't named, such as most elements' outer s, or in no orbital, as between the atoms. Most metals' empty p shells aren't projected on, so their neighbours' counts and shares take in part of that weight.", "The d shell of La is wide enough to take in part of the neighbours' states, so its weight in the filled states and at the Fermi level can be too high.", "The f shell of La is empty in the free atom, so its count is mixed in from other states, and its weight in the filled states and at the Fermi level depends much on the projection."], "values": {"filled_shells": {"La 5d": {"electrons_per_atom": 2.3, "centre_eV": -1.7, "lower_mark_eV": -3.3, "upper_mark_eV": -0.3}, "La 4f": {"electrons_per_atom": 0.2, "centre_eV": -1.49, "lower_mark_eV": -2.8, "upper_mark_eV": -0.2}, "Ni 3d": {"electrons_per_atom": 8.8, "centre_eV": -2.17, "lower_mark_eV": -2.8, "upper_mark_eV": -1.4}, "P 3p": {"electrons_per_atom": 3.9, "centre_eV": -2.65, "lower_mark_eV": -3.2, "upper_mark_eV": -1.3}}, "states_at_the_fermi_level_per_eV_per_atom": 1.14, "mean_states_per_eV_per_atom_in_ranges_from_the_fermi_level": {"−1.5 to 0 eV": 0.88, "−0.3 to 0 eV": 0.83, "0 to 0.3 eV": 1.29, "0 to 1.5 eV": 1.28}, "shares_at_the_fermi_level_percent": {"La 5d": 68, "Ni 3d": 8, "La 4f": 7, "P 3p": 2, "the rest": 16}, "states_at_the_fermi_level_per_eV_per_atom_of_its_element": {"La 5d": 1.23, "La 4f": 0.13, "Ni 3d": 0.27, "P 3p": 0.33}}, "structure": {"cell": {"a": 10.118}, "sites": [["La", "24g", 0, 0.1794, 0.3089], ["Ni", "12e", 0.1268, 0, 0.5], ["P", "2a", 0, 0, 0]], "relaxed_in": "r²SCAN", "starting_structure": "a guess, made by putting other elements into a known structure and scaling its cell"}, "ground_state": {"method": "r²SCAN", "program": "our DFT code", "energy_above_hull_meV_per_atom": 82, "magnetic_order": "none"}, "notes_on_the_results": {"notes": ["Within 1.5 eV of the Fermi level the density of states, per eV and atom and averaged over about 0.1 eV, is highest (1.78) at the upper end of that range. Within 1.5 eV of the Fermi level it is lowest (0.59) at −0.50 eV."]}, "run_times": {"this_property": ["Our DFT code, r²SCAN single point with density of states (19 atoms, 5×5×5 k-mesh, 9×9×9 k-mesh for the density of states): 52 s on 16 vCPUs (Intel Xeon)."]}}